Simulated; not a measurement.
{"series": "Ions by the loss of X from Mo(NO)X, in the gas", "what_changes": "the ligand X", "about": "These values are gathered from the members' own records, and the series may have further members that aren't given here. A pair of members is compared in the methods that have both. The methods disagree on it if two put it in opposite orders, each by more than any stated margin, and it's otherwise too close to tell if one is within that margin. Signs are counted likewise. A percentage is null where the mean size is within the margin. Agreement between methods doesn't show that they're right.", "quantities": [{"quantity": "the threshold at 0 K of dissociative attachment, with the electron on what is lost, in eV", "methods_and_checks": ["A threshold is the least energy that an electron has to bring for the parts at rest, with no barrier or resonance calculated, and a negative one means that the step gives out energy. Single points in PySCF, in a triple-zeta basis with diffuse functions (quadruple zeta for CCSD(T)), on ωB97X-D3(BJ) structures, with a shared spin–orbit shift and, unless the value is vertical, zero-point energy. A member may never have been made. Each ion has the lowest form that any start reached. Other isomers weren't searched for, and may lie lower. Thresholds of attachment aren't checked against measurements."], "members": [{"member": "e⁻ + MoCp(NO) → Mo(NO) + Cp⁻ (X = Cp)", "note": "The methods disagree on the spin of MoCp(NO): the singlet is lower in B2GP-PLYP-D3(BJ), by up to 0.89 eV. The relaxed MoCp(NO) is taken as the triplet in every method. In ωB97M-V, MoCp(NO) is a mixture of spins (⟨S²⟩ is 2.17, against 2.00 for a pure triplet), and no energy is corrected for that. Its own record has more doubts.", "ωB97M-V": 1.85, "PBE0-D3(BJ)": 1.77, "r²SCAN-D4": 1.72, "B2GP-PLYP-D3(BJ)": 1.98, "CCSD(T)": 2.0}, {"member": "e⁻ + Mo(MeCp)(NO) → Mo(NO) + MeCp⁻ (X = MeCp, methylcyclopentadienyl)", "note": "The methods disagree on the spin of Mo(MeCp)(NO): the singlet is lower in B2GP-PLYP-D3(BJ), by up to 0.90 eV. The relaxed Mo(MeCp)(NO) is taken as the triplet in every method. In the reference determinant of CCSD(T), Mo(MeCp)(NO) is a mixture of spins (⟨S²⟩ is 2.46, against 2.00 for a pure triplet), which makes CCSD(T) and B2GP-PLYP-D3(BJ) less sure. Its own record has more doubts.", "ωB97M-V": 1.99, "PBE0-D3(BJ)": 1.92, "r²SCAN-D4": 1.86, "B2GP-PLYP-D3(BJ)": 2.15, "CCSD(T)": 2.15}, {"member": "e⁻ + Mo(EtCp)(NO) → Mo(NO) + EtCp⁻ (X = EtCp, ethylcyclopentadienyl)", "note": "The methods disagree on the spin of Mo(EtCp)(NO): the singlet is lower in B2GP-PLYP-D3(BJ), by up to 0.86 eV. The relaxed Mo(EtCp)(NO) is taken as the triplet in every method. In the reference determinant of B2GP-PLYP-D3(BJ), Mo(EtCp)(NO) is a mixture of spins (⟨S²⟩ is 2.83, against 2.00 for a pure triplet), which makes B2GP-PLYP-D3(BJ) less sure. Its own record has more doubts.", "ωB97M-V": 1.98, "PBE0-D3(BJ)": 1.9, "r²SCAN-D4": 1.82, "B2GP-PLYP-D3(BJ)": 2.13}], "agreement": {"margin": 0.05, "all methods": {"on_each_member's_sign": {"agree": 3, "disagree": 0}, "on_each_pair's_order": {"agree": 2, "disagree": 0, "too_close_to_tell": 1}}, "PBE0-D3(BJ) against ωB97M-V": {"on_each_member's_sign": {"agree": 3, "disagree": 0}, "on_each_pair's_order": {"agree": 2, "disagree": 0, "too_close_to_tell": 1}, "mean_difference": -0.0767, "mean_absolute_difference_as_percent_of_the_mean_size": 4.0, "mean_absolute_difference_in_changes_between_members_as_percent_of_their_mean_size": 7.1}, "r²SCAN-D4 against ωB97M-V": {"on_each_member's_sign": {"agree": 3, "disagree": 0}, "on_each_pair's_order": {"agree": 2, "disagree": 0, "too_close_to_tell": 1}, "mean_difference": -0.14, "mean_absolute_difference_as_percent_of_the_mean_size": 7.2, "mean_absolute_difference_in_changes_between_members_as_percent_of_their_mean_size": 21.4}, "B2GP-PLYP-D3(BJ) against ωB97M-V": {"on_each_member's_sign": {"agree": 3, "disagree": 0}, "on_each_pair's_order": {"agree": 2, "disagree": 0, "too_close_to_tell": 1}, "mean_difference": 0.147, "mean_absolute_difference_as_percent_of_the_mean_size": 7.6, "mean_absolute_difference_in_changes_between_members_as_percent_of_their_mean_size": 21.4}, "CCSD(T) against ωB97M-V": {"on_each_member's_sign": {"agree": 2, "disagree": 0}, "on_each_pair's_order": {"agree": 1, "disagree": 0}, "mean_difference": 0.155, "mean_absolute_difference_as_percent_of_the_mean_size": 8.1, "mean_absolute_difference_in_changes_between_members_as_percent_of_their_mean_size": 7.1}}}]}